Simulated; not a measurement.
{"material": "Pa-3 PdSb₂(100) on P4₁2₁2 TeO₂(101)", "family": "metals on semiconductors and insulators", "design": {"substrate": "TeO2", "film": "PdSb2", "fit": 1}, "method": "One abrupt interface between two stoichiometric slabs in vacuum, at 0 K, with the film strained to the substrate. Indices are on the axes of each space group's standard setting. Each crystal was relaxed beforehand in r²SCAN+rVV10 in VASP. The learned potential PET-MAD ranked its faces and endings, and with D3 chose the arrangement, and but for magnetic metals and some other magnets set the film's thinning and inner displacements and each slab's far face, which DFT holds as they are. r²SCAN+rVV10 in our DFT code (PAW, 480 eV, dipole correction) relaxed up to 6 Å on each side of the interface, and the same atoms of each slab alone, for up to three pairs of endings. The values are those of the pair with the highest work of separation less the cost of its two cuts, which is the potential's less what the bare slabs gain in DFT. Band edges are those of the unstrained bulk crystals in HSE06, plus any spin–orbit shift from r²SCAN in VASP, lined up by the atoms' potentials in each slab's middle, and followed to the interface along any field there.", "check_against_measurements": {"summary": "The barriers were compared with published measurements on 249 pairs, whatever face was measured and with a pair's two barriers related by its measured gap, and were 0.45 eV off for electrons and 0.53 for holes (root mean square), with the largest misses on wide gaps. Their differences between two substrates under one metal beat predicting none, though for electrons only narrowly without the gaps of over 5 eV, but those between two metals on one substrate didn't: they were 0.44 eV off against 0.38, though 70% of those measured at 0.2 eV or more had the right sign. The works were compared with those of 62 pairs, mostly from liquid drops on ceramics or glass and then raised by 28% (the median by which the solid metals' calculated surface energies exceed their liquids' measured surface tensions), and were 0.76 J/m² too high on average, most of all on nitrides, SiC and diamond, and their differences were worse than predicting none (1.04 against 0.54 J/m²). The dipole is unchecked. Where two metals' barriers were calculated to differ by 0.65 eV or more, the measured difference was typically a third of that, so a ranking of metals is the calculation's, and may not hold in real contacts. The 25 electron barriers that were calculated at 0.6 eV or less, with 1.5 eV or more for holes, were 0.5 eV too low on average. About a fifth of the library was added after this comparison: most of its magnets, ordered alloys and semimetals, every crystal of over 24 atoms, and those with Pr, Nd or a noble gas. Eleven electron barriers with those metals, seven of them Cr's, were then 0.77 eV off, or 0.43 without Cr on BN, which was 2.2 eV too low. Three more were stopped unfinished.", "properties": {"electron barrier": {"bar": "missed, with an error in a change of substrate of 0.63 eV, against a bar of 0.40 and 1.31 for predicting no change", "least_change_taken_as_resolved": "0.65 eV"}, "hole barrier": {"bar": "missed, with an error in a change of substrate of 0.80 eV, against a bar of 0.40 and 1.71 for predicting no change", "least_change_taken_as_resolved": "0.8 eV"}}, "failed": {"a barrier's change between two metals on one substrate": "an error of 0.44 eV, against a bar of 0.40 and 0.38 for predicting no change", "work of separation": "an error in a change of 1.04 J/m², against a bar of 0.45 and 0.54 for predicting no change"}}, "known_limit": "Against measurements of liquid metals on crystals with a gap, this method's works of separation did worse than predicting no change. They are those of ideal, clean faces, and can be many times the measured ones, above all on diamond, SiC and nitrides.", "warnings": ["Nothing tests how far the two crystals would react in time, or whether this interface could be grown. Other faces, endings or oxygen contents can give very different values."], "substrate": {"formula": "TeO2", "space_group": "P4_12_12", "lattice_lengths_A": [4.776, 4.776, 7.6], "face": "(101)", "cells_in_the_ending": 1, "outer_planes_before_relaxing": "TeO₂, TeO at 0.9 Å, O at 1.2 Å, TeO at 1.7 Å", "on_the_relaxed_bare_face": "each element's outermost atom lies at a depth of 0.0 Å for O and 0.1 Å for Te", "hse06_gap_eV": 4.13, "r2scan_rvv10_gap_without_spin_orbit_coupling_eV": 3.46, "spin_orbit_coupling_included": true, "bare_ionisation_energy_eV": 7.07, "bare_electron_affinity_eV": 2.95}, "film": {"formula": "PdSb2", "space_group": "Pa-3", "lattice_lengths_A": [6.495, 6.495, 6.495], "face": "(100)", "cells_in_the_ending": 1, "outer_planes_before_relaxing": "Sb₂, Pd₂ at 0.8 Å, Sb₂ at 1.6 Å", "on_the_relaxed_bare_face": "each element's outermost atom lies at a depth of 0.0 Å for Sb and 0.9 Å for Pd", "note": "The lattice lengths are the unstrained crystal's, and the bare levels the strained film's.", "bare_work_function_eV": 4.6}, "fit": "2 cells of PdSb₂(100) on 2 of TeO₂(101), with [01-1] along [10-1], in 85.7 Å² and 168 atoms; the film is strained by +4.0% and −2.3% in the plane and −0.4% along its normal", "values": {"electron_barrier_eV": 1.56, "hole_barrier_eV": 2.56, "work_of_separation_J_per_m2": 0.36, "shortest_distance_across_A": 2.14, "interface_dipole_eV": 0.09}, "standard_errors": {}, "definitions": {"electron_barrier_eV": "The substrate's conduction edge less the Fermi level.", "hole_barrier_eV": "The Fermi level less the substrate's valence edge.", "work_of_separation_J_per_m2": "The energy to part the interface into two relaxed slabs, with the film still strained.", "shortest_distance_across_A": "The shortest distance between an atom of the substrate and one of the film.", "interface_dipole_eV": "How far joining raises the film's levels against the substrate's, from where a common vacuum level puts them."}, "search": ["the learned potential PET-MAD, with D3's dispersion, relaxed 32 placings, and has a work of separation of 0.44 J/m² for this one", "TeO₂ ends, before relaxing and in one cell of its face, in TeO₂, TeO at 0.9 Å, O at 1.2 Å, TeO at 1.7 Å", "PdSb₂ ends, before relaxing and in one cell of its face, in Sb₂, Pd₂ at 0.8 Å, Sb₂ at 1.6 Å"], "other_endings": [], "bonding": "shortest distance across 2.14 Å (Sb–O, the film's atom first); contacts within 1.17 times their covalent radii and 0.7 Å of both atoms' shortest: Sb–O 2.3 per nm² at 2.14–2.19 Å, Pd–Te 2.3 per nm² at 2.98–3.08 Å", "structure": {"cell_A": [[0.0, 8.976, 0.0], [-9.552, 0.0, 0.0], [0.0, 0.0, 46.08]], "symbols": "Te O O O Te O O Te O O O Te Te O O O Te O O Te O O O Te Te O O O Te O O Te O O O Te Te O O O Te O O Te O O O Te Te O O O Te O O Te O O O Te Te O O O Te O O Te O O O Te Te O O O Te O O Te O O O Te Te O O O Te O O Te O O O Te Te O O O Te O O Te O O O Te Te O O O Te O O Te O O O Te Sb Sb Pd Pd Sb Sb Sb Sb Pd Pd Sb Sb Sb Sb Pd Pd Sb Sb Sb Sb Pd Pd Sb Sb Sb Sb Pd Pd Sb Sb Sb Sb Pd Pd Sb Sb Sb Sb Pd Pd Sb Sb Sb Sb Pd Pd Sb Sb", "substrate_atoms": 120, "positions_from_the_learned_potential_A": [[-0.04, 7.47, 7.15], [-4.05, 5.41, 7.29], [-0.91, 0.23, 7.04], [-0.75, 2.97, 7.54], [-2.1, 1.7, 7.87], [-1.4, 6.71, 8.22], [-3.74, 8.15, 8.63], [-4.61, 4.39, 8.77], [-3.21, 3.12, 9.02], [-3.16, 5.57, 9.92], [-1.66, 1.05, 9.61], [-2.5, 7.32, 9.91], [-0.09, 1.4, 11.06], [-4.12, 7.74, 11.22], [-0.65, 3.18, 11.27], [-1.15, 5.8, 11.77], [-2.28, 4.29, 12.08], [-1.23, 0.51, 12.28], [-3.62, 1.86, 12.7], [-4.67, 7.05, 12.9], [-3.54, 5.57, 13.19], [-3.04, 8.14, 13.71], [-1.73, 3.69, 13.78], [-2.5, 0.96, 13.91], [-0.11, 3.95, 15.11], [-4.12, 1.22, 15.24], [-0.66, 5.74, 15.31], [-1.16, 8.32, 15.83], [-2.28, 6.83, 16.12], [-1.23, 3.05, 16.32], [-3.62, 4.4, 16.74], [-4.67, 0.62, 16.95], [-3.54, 8.11, 17.23], [-3.04, 1.71, 17.76], [-1.73, 6.23, 17.82], [-2.5, 3.5, 17.96], [-0.11, 6.49, 19.15], [-4.12, 3.76, 19.29], [-0.66, 8.29, 19.35], [-1.16, 1.88, 19.88], [-2.28, 0.4, 20.16], [-1.23, 5.59, 20.37], [-3.62, 6.94, 20.79], [-4.67, 3.17, 21.01], [-3.55, 1.66, 21.33], [-3.04, 4.25, 21.84], [-1.73, 8.75, 21.87], [-2.47, 6.05, 22.0], [-0.07, 0.13, 23.14], [-4.08, 6.36, 23.41], [-0.69, 1.89, 23.29], [-1.03, 4.45, 23.86], [-2.23, 3.03, 24.32], [-1.25, 8.23, 24.41], [-3.68, 0.69, 24.91], [-4.6, 5.71, 25.1], [-3.31, 4.38, 25.46], [-3.08, 7.05, 25.95], [-1.44, 2.44, 25.94], [-2.38, 8.81, 25.97], [-4.82, 7.47, 7.15], [-8.83, 5.41, 7.29], [-5.68, 0.23, 7.04], [-5.52, 2.97, 7.54], [-6.88, 1.7, 7.87], [-6.18, 6.71, 8.22], [-8.52, 8.15, 8.63], [-9.38, 4.39, 8.77], [-7.99, 3.12, 9.02], [-7.93, 5.57, 9.92], [-6.44, 1.05, 9.61], [-7.28, 7.32, 9.91], [-4.87, 1.4, 11.06], [-8.89, 7.74, 11.22], [-5.42, 3.18, 11.27], [-5.92, 5.8, 11.77], [-7.05, 4.29, 12.08], [-6.01, 0.51, 12.28], [-8.4, 1.86, 12.7], [-9.44, 7.05, 12.9], [-8.32, 5.57, 13.19], [-7.82, 8.14, 13.71], [-6.51, 3.69, 13.78], [-7.27, 0.96, 13.91], [-4.88, 3.95, 15.11], [-8.9, 1.22, 15.24], [-5.43, 5.74, 15.31], [-5.93, 8.32, 15.83], [-7.05, 6.83, 16.12], [-6.01, 3.05, 16.32], [-8.4, 4.4, 16.74], [-9.44, 0.62, 16.95], [-8.32, 8.11, 17.23], [-7.82, 1.71, 17.76], [-6.51, 6.23, 17.82], [-7.27, 3.5, 17.96], [-4.88, 6.49, 19.15], [-8.9, 3.76, 19.29], [-5.43, 8.29, 19.35], [-5.93, 1.88, 19.88], [-7.05, 0.4, 20.16], [-6.01, 5.59, 20.37], [-8.4, 6.94, 20.79], [-9.45, 3.17, 21.01], [-8.31, 1.67, 21.31], [-7.82, 4.25, 21.86], [-6.48, 8.74, 21.87], [-7.25, 6.05, 22.0], [-4.89, 0.11, 23.19], [-8.83, 6.41, 23.42], [-5.51, 1.86, 23.37], [-5.82, 4.43, 24.02], [-7.05, 3.01, 24.38], [-6.03, 8.12, 24.44], [-8.42, 0.61, 24.79], [-9.45, 5.71, 25.08], [-8.23, 4.31, 25.46], [-8.04, 6.92, 26.04], [-6.32, 2.4, 26.02], [-7.25, 8.63, 25.98], [-2.51, 0.47, 39.04], [-3.86, 3.63, 38.95], [-6.28, 7.2, 38.05], [-6.23, 2.78, 38.04], [-5.04, 0.49, 37.65], [-3.85, 6.22, 37.67], [-1.83, 8.95, 35.96], [-3.13, 3.18, 35.95], [-8.99, 0.97, 35.11], [-4.24, 0.92, 35.13], [-6.64, 2.03, 34.35], [-5.46, 7.68, 34.33], [-3.1, 0.99, 32.71], [-4.26, 4.25, 32.71], [-6.68, 7.7, 31.97], [-6.64, 3.23, 31.92], [-5.48, 0.96, 31.14], [-4.25, 6.71, 31.27], [-1.71, 8.78, 29.43], [-2.91, 3.04, 29.39], [-8.86, 0.84, 28.67], [-4.13, 0.8, 28.76], [-6.45, 1.94, 28.1], [-5.22, 7.51, 28.11], [-7.28, 4.96, 39.04], [-8.63, 8.12, 38.95], [-1.51, 2.71, 38.05], [-1.45, 7.27, 38.04], [-0.26, 4.98, 37.65], [-8.63, 1.73, 37.67], [-6.6, 4.46, 35.96], [-7.91, 7.67, 35.95], [-4.21, 5.46, 35.11], [-9.02, 5.4, 35.13], [-1.86, 6.52, 34.35], [-0.68, 3.2, 34.33], [-7.88, 5.45, 32.71], [-9.05, 8.83, 32.68], [-1.86, 3.19, 31.89], [-1.85, 7.75, 31.96], [-0.74, 5.46, 31.11], [-9.01, 2.2, 31.07], [-6.52, 4.38, 29.48], [-7.71, 7.59, 29.49], [-4.12, 5.32, 28.97], [-8.89, 5.3, 28.79], [-1.76, 6.17, 28.25], [-0.49, 3.0, 27.84]], "relaxed_positions_A": [[-0.04, 7.47, 7.15], [-4.05, 5.41, 7.29], [-0.91, 0.23, 7.04], [-0.75, 2.97, 7.54], [-2.1, 1.7, 7.87], [-1.4, 6.71, 8.22], [-3.74, 8.15, 8.63], [-4.61, 4.39, 8.77], [-3.21, 3.12, 9.02], [-3.16, 5.57, 9.92], [-1.66, 1.05, 9.61], [-2.5, 7.32, 9.91], [-0.09, 1.4, 11.06], [-4.12, 7.74, 11.22], [-0.65, 3.18, 11.27], [-1.15, 5.8, 11.77], [-2.28, 4.29, 12.08], [-1.23, 0.51, 12.28], [-3.62, 1.86, 12.7], [-4.67, 7.05, 12.9], [-3.54, 5.57, 13.19], [-3.04, 8.14, 13.71], [-1.73, 3.69, 13.78], [-2.5, 0.96, 13.91], [-0.11, 3.95, 15.11], [-4.12, 1.22, 15.24], [-0.66, 5.74, 15.31], [-1.16, 8.32, 15.83], [-2.28, 6.83, 16.12], [-1.23, 3.05, 16.32], [-3.62, 4.4, 16.74], [-4.67, 0.62, 16.95], [-3.54, 8.11, 17.23], [-3.04, 1.71, 17.76], [-1.73, 6.23, 17.82], [-2.5, 3.5, 17.96], [-0.11, 6.49, 19.15], [-4.12, 3.76, 19.29], [-0.66, 8.29, 19.35], [-1.16, 1.88, 19.88], [-2.28, 0.4, 20.16], [-1.23, 5.59, 20.37], [-3.62, 6.94, 20.79], [-4.66, 3.16, 21.0], [-3.56, 1.66, 21.3], [-3.04, 4.23, 21.81], [-1.73, 8.76, 21.87], [-2.5, 6.03, 22.0], [-0.13, 0.09, 23.2], [-4.12, 6.29, 23.35], [-0.67, 1.89, 23.37], [-1.1, 4.43, 23.86], [-2.25, 3.0, 24.33], [-1.27, 8.2, 24.43], [-3.68, 0.7, 24.89], [-4.65, 5.68, 25.05], [-3.38, 4.35, 25.42], [-3.16, 7.05, 25.88], [-1.51, 2.47, 25.98], [-2.51, 8.8, 26.07], [-4.82, 7.47, 7.15], [-8.83, 5.41, 7.29], [-5.68, 0.23, 7.04], [-5.52, 2.97, 7.54], [-6.88, 1.7, 7.87], [-6.18, 6.71, 8.22], [-8.52, 8.15, 8.63], [-9.38, 4.39, 8.77], [-7.99, 3.12, 9.02], [-7.93, 5.57, 9.92], [-6.44, 1.05, 9.61], [-7.28, 7.32, 9.91], [-4.87, 1.4, 11.06], [-8.89, 7.74, 11.22], [-5.42, 3.18, 11.27], [-5.92, 5.8, 11.77], [-7.05, 4.29, 12.08], [-6.01, 0.51, 12.28], [-8.4, 1.86, 12.7], [-9.44, 7.05, 12.9], [-8.32, 5.57, 13.19], [-7.82, 8.14, 13.71], [-6.51, 3.69, 13.78], [-7.27, 0.96, 13.91], [-4.88, 3.95, 15.11], [-8.9, 1.22, 15.24], [-5.43, 5.74, 15.31], [-5.93, 8.32, 15.83], [-7.05, 6.83, 16.12], [-6.01, 3.05, 16.32], [-8.4, 4.4, 16.74], [-9.44, 0.62, 16.95], [-8.32, 8.11, 17.23], [-7.82, 1.71, 17.76], [-6.51, 6.23, 17.82], [-7.27, 3.5, 17.96], [-4.88, 6.49, 19.15], [-8.9, 3.76, 19.29], [-5.43, 8.29, 19.35], [-5.93, 1.88, 19.88], [-7.05, 0.4, 20.16], [-6.01, 5.59, 20.37], [-8.4, 6.94, 20.79], [-9.43, 3.16, 21.01], [-8.31, 1.66, 21.29], [-7.82, 4.24, 21.83], [-6.48, 8.75, 21.86], [-7.26, 6.04, 22.0], [-4.9, 0.12, 23.2], [-8.85, 6.35, 23.36], [-5.52, 1.87, 23.36], [-5.91, 4.4, 24.0], [-7.09, 2.96, 24.37], [-6.01, 8.12, 24.43], [-8.41, 0.52, 24.87], [-9.47, 5.69, 25.03], [-8.34, 4.23, 25.42], [-7.95, 6.79, 25.94], [-6.37, 2.38, 26.0], [-7.26, 8.53, 26.02], [-2.47, 0.37, 38.98], [-3.81, 3.52, 38.89], [-6.24, 7.1, 37.99], [-6.18, 2.68, 37.98], [-5.0, 0.39, 37.59], [-3.81, 6.12, 37.61], [-1.78, 8.84, 35.9], [-3.09, 3.08, 35.89], [-8.95, 0.87, 35.06], [-4.2, 0.81, 35.07], [-6.6, 1.93, 34.29], [-5.41, 7.58, 34.27], [-3.09, 0.87, 32.65], [-4.23, 4.17, 32.63], [-6.65, 7.58, 31.94], [-6.6, 3.11, 31.88], [-5.46, 0.86, 31.05], [-4.23, 6.61, 31.16], [-1.59, 8.57, 29.37], [-2.78, 2.8, 29.32], [-8.73, 0.6, 28.52], [-3.97, 0.57, 28.56], [-6.3, 1.75, 28.05], [-5.13, 7.25, 28.21], [-7.24, 4.85, 38.98], [-8.59, 8.01, 38.89], [-1.47, 2.61, 37.99], [-1.41, 7.17, 37.98], [-0.22, 4.88, 37.59], [-8.58, 1.63, 37.61], [-6.56, 4.36, 35.9], [-7.86, 7.57, 35.89], [-4.17, 5.35, 35.06], [-8.98, 5.3, 35.07], [-1.82, 6.42, 34.29], [-0.64, 3.09, 34.27], [-7.87, 5.33, 32.63], [-9.01, 8.75, 32.63], [-1.83, 3.05, 31.85], [-1.81, 7.64, 31.89], [-0.74, 5.36, 31.06], [-8.97, 2.08, 30.98], [-6.46, 4.17, 29.42], [-7.66, 7.38, 29.49], [-4.03, 5.05, 28.93], [-8.83, 5.09, 28.79], [-1.69, 5.94, 28.15], [-0.34, 2.8, 27.8]], "largest_force_eV_per_A": 0.123}, "run_times": ["structure search with the learned potential PET-MAD and D3 (168 atoms): 394 s on 16 vCPUs (Intel Xeon).", "r²SCAN+rVV10 potentials and edges of a bulk crystal in our DFT code (12 atoms): 5 s on 16 vCPUs (AMD EPYC).", "HSE06 band edges of a bulk crystal in our DFT code (12 atoms): 10 s on 16 vCPUs (AMD EPYC).", "r²SCAN+rVV10 relaxation of a slab in our DFT code, 3 runs (48 to 168 atoms): 81 to 1,474 s each on 16 vCPUs (Intel Xeon).", "r²SCAN+rVV10 single point of a slab in our DFT code, 3 runs (48 to 168 atoms): 69 to 807 s each on 16 vCPUs (Intel Xeon)."]}